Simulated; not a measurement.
{"formula": "ScPt2Ge", "space_group": "P6_3/mmc", "property": "plasma frequency and Fermi velocity", "method": {"name": "r²SCAN", "program": "The DFT code and BoltzTraP2 26.3.1", "known_error": "In our tests on 28 metals, its plasma frequencies missed the measured ones by 13% in the median and were mostly too high, most of all in the magnets Fe and FeSn, at 1.7 and 2.6 times the measured."}, "notes": ["BoltzTraP2 interpolated the bands from 150 irreducible k-points. The sums over the Fermi surface are at 300 K, without spin–orbit coupling. The plasma frequency is Drude's, unscreened. All electrons are taken to have one mean free path λ, which isn't calculated. Correlations that make electrons heavier are left out."], "values": {"plasma_frequency_eV": 4.42, "rms_fermi_velocity_1e5_m_per_s": 6.14, "resistivity_times_mean_free_path_1e-16_ohm_m2": 16.7, "lowest_plasma_frequency_eV": 2.28, "highest_plasma_frequency_eV": 5.16, "resistivity_times_mean_free_path_along_best_axis_1e-16_ohm_m2": 12.5, "resistivity_times_mean_free_path_along_worst_axis_1e-16_ohm_m2": 49.7}, "structure": {"cell": {"a": 4.252, "c": 8.699}, "sites": [["Sc", "2c", "1/3", "2/3", 0.25], ["Pt", "4f", "1/3", "2/3", 0.5878], ["Ge", "2a", 0, 0, 0]], "relaxed_in": "r²SCAN", "starting_structure": "a guess, made by putting other elements into a known structure and scaling its cell"}, "ground_state": {"method": "r²SCAN", "program": "dft", "energy_above_hull_meV_per_atom": 29, "magnetic_order": "none"}, "notes_on_the_results": {"notes": ["The plasma frequency is 5.16 eV in the ab plane and 2.28 along c, with a root mean square of 4.42. On their own k-mesh, these sums have 0.34 states per eV and atom at the Fermi level.", "The resistivity times λ is 12.5 × 10⁻¹⁶ Ω m² in the ab plane and 49.7 along c, with a harmonic mean of 16.7.", "The remaining notes are on the crystal's structure and ground state.", "The crystal lies 29 meV per atom above another structure of this formula, one built by analogy with a form of ScPt₂Si, in space group Cmcm."]}, "run_times": {"this_property": ["r²SCAN single point with band energies, 2 runs (8 atoms, 405 k-points): 8 s (bands at 64 k-points) and 12 s (bands at 150 k-points) on 4 vCPUs (AMD EPYC).", "r²SCAN single point with band energies (8 atoms, 405 k-points, bands at 320 k-points): 13 s on 16 vCPUs (AMD EPYC).", "BoltzTraP2, band interpolation and Boltzmann transport, 2 runs (8 atoms, 5 bands): 6 s (64 irreducible k-points) and 6 s (150 irreducible k-points) on 4 vCPUs (Intel Xeon).", "Together these used 5.6 vCPU-minutes."]}}